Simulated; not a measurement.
{"formula": "Ac5Bi2O10Cl", "space_group": "C2/m", "property": "orbital make-up of the electronic states", "method": {"name": "r²SCAN, with Löwdin's projections of the states", "program": "our DFT code", "known_error": "In our tests on 61 crystals, our DFT code and VASP agreed within 0.05 eV on a centre and 1 point on a share nine times in ten, but another choice of orbitals often changes a share by 10 to 60% of itself, and typically moves a centre by 0.1 eV, or by 0.3 for an early metal's d and 0.7 for a metal's p."}, "notes": ["Our DFT code projects the states on free atoms' orbitals, made orthogonal by Löwdin's method, and our own script averages over energy, so counts and shares are approximate.", "A shell's centre is the mean energy of the middle 80% of its filled states, over all its element's atoms, and its marks are the means around their 10% and 90% points. Its count includes its share of the bonds, so a formally empty shell has one too.", "What a shell has below the lowest energy that is counted, as in the 2s bands of N, O and F, is left out, so its count can be short.", "Energies are from the valence-band top, and states are counted down to −12 eV, or −17 for Bi 6s. A shell may have gaps between its marks, so its centre is a mean and needn't be a level. Weight in a distant band can pull a mark far out, and the centre too.", "The shares of the highest filled and the lowest empty state are means over any states that are degenerate with them. Those within 0.3 eV can differ, since a flatter band nearby can outweigh that state.", "The rest of the states lies in shells that aren't named, such as most elements' outer s, or in no orbital, as between the atoms. Most metals' empty p shells aren't projected on, so their neighbours' counts and shares take in part of that weight.", "The d shell of Ac is wide enough to take in part of the neighbours' states, so its weight in the filled states can be too high.", "The f shell of Ac is empty in the free atom, so its count is mixed in from other states, and its weight in the filled states depends much on the projection.", "These states are calculated without spin–orbit coupling, which would split Bi 6p.", "The remaining notes are on the crystal's structure and ground state.", "With spin–orbit coupling a gap in r²SCAN is usually too narrow, so it needn't be nearer the real one than the gap without."], "values": {"filled_shells": {"Bi 6s": {"electrons_per_atom": 1.5, "centre_eV": -7.97, "lower_mark_eV": -9.7, "upper_mark_eV": -0.9}, "Bi 6p": {"electrons_per_atom": 1.6, "centre_eV": -3.03, "lower_mark_eV": -4.3, "upper_mark_eV": -0.8}, "Ac 6d": {"electrons_per_atom": 1.1, "centre_eV": -1.84, "lower_mark_eV": -3.7, "upper_mark_eV": -0.8}, "Ac 5f": {"electrons_per_atom": 0.4, "centre_eV": -1.34, "lower_mark_eV": -4.5, "upper_mark_eV": -0.4}, "O 2p": {"electrons_per_atom": 4.8, "centre_eV": -1.46, "lower_mark_eV": -3.2, "upper_mark_eV": -0.4}, "Cl 3p": {"electrons_per_atom": 5.5, "centre_eV": -2.2, "lower_mark_eV": -3.2, "upper_mark_eV": -0.9}}, "shares_within_0.3_eV_of_the_valence_band_top_percent": {"O 2p": 76, "Bi 6s": 5, "Cl 3p": 5, "Bi 6p": 4, "Ac 5f": 3, "Ac 6d": 2, "the rest": 5}, "shares_within_0.3_eV_of_the_conduction_band_bottom_percent": {"Bi 6p": 53, "O 2p": 28, "Ac 6d": 6, "Ac 5f": 2, "the rest": 11}, "shares_of_the_highest_filled_state_percent": {"O 2p": 76, "Bi 6s": 6, "Cl 3p": 5, "Bi 6p": 3, "Ac 5f": 3, "Ac 6d": 1, "the rest": 6}, "shares_of_the_lowest_empty_state_percent": {"Bi 6p": 52, "O 2p": 28, "Ac 6d": 8, "Ac 5f": 1, "the rest": 11}}, "structure": {"cell": {"a": 13.279, "b": 6.097, "c": 9.554, "beta": 114.47}, "sites": [["Bi", "4i", 0.2048, 0, 0.4076], ["Ac", "2a", 0, 0, 0], ["Ac", "4i", 0.2574, 0, 0.8727], ["Ac", "4i", 0.491, 0, 0.2885], ["O", "4i", 0.3638, 0, 0.4159], ["O", "8j", 0.1242, 0.2535, 0.9184], ["O", "8j", 0.133, 0.2445, 0.2432], ["Cl", "2c", 0, 0, 0.5]], "relaxed_in": "r²SCAN", "starting_structure": "a guess, made by putting other elements into another crystal's structure, and relaxing or resizing it with learned potentials"}, "ground_state": {"method": "r²SCAN", "program": "our DFT code", "energy_above_hull_meV_per_atom": 0, "magnetic_order": "none"}, "notes_on_the_results": {"notes": ["The remaining notes are on the crystal's structure and ground state.", "Without spin–orbit coupling, a wide gap in r²SCAN of an oxide of Bi is typically within about 10% of the measured edge of absorption."]}, "run_times": {"this_property": ["Our DFT code, r²SCAN single point with density of states (18 atoms, 75 k-points, 700-point k-mesh for the density of states): 80 s on 16 vCPUs (Intel Xeon)."]}}